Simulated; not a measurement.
{"film": "amorphous In–Si oxide (In:Si = 14:1)", "defect": "an oxygen vacancy", "series": "Oxygen vacancies in amorphous In–Si oxide (In:Si = 14:1), from site to site", "method": "Plane-wave PAW DFT in our DFT code, at the one k-point (¼, ¼, ¼) and at the film's own fixed lattice. r²SCAN found the structures, with the middle of a smooth cutoff at 330 eV in the searches and then at 540 eV. HSE06, DD-PBE0 and HISS are single points at those structures, at 510 eV. DD-PBE0 has 1/ε∞ = 0.252 of exact exchange, by the film's calculated ε∞, and HISS is a double range-separated hybrid. An even number of electrons was relaxed without spin, and then tested for a lower magnetic state in r²SCAN, but in the hybrids only at saddles with a narrow gap. \"HSE06, relaxed\" is no single point, but has each structure converged again in HSE06. At each charge DFT relaxed starting structures about the site, and for a full shell that stayed there a learned potential proposed more. The lowest form at the site was taken, which needn't be the lowest in the cell. Where hops were searched, it then settled, step by step, into any lower minimum that it reaches with its electrons kept, either over less than 0.2 eV or, if that minimum is no hop away, by a way no higher than its lowest hop. Values are for the settled form unless they say otherwise. A vacancy lies at that O site of the perfect film which is left over when all O are matched to those by the least movement, so it can move while trapped electrons stay on some of the same metals. An ionised one often settles at another site, and its main level then includes that move. Annealing, which wasn't done, would let an ionised one find lower sites and the glass close up further about it, and so raise its levels. Where no other start held two electrons, some moved metals or an O by 1 to 3 Å to make room for them, and how fast such a form arises is unknown. A hop moves an O or H by over 1.5 Å to another site, or changes what an H is bonded to. It keeps any trapped electrons at every minimum and saddle on its way, and in r²SCAN has a barrier back of at least 0.15 eV. Its barrier is r²SCAN's highest saddle over the start, with no zero-point energy or correction for images. Where it has several, those within 0.1 eV of that one were tested too, and some lower ones, as where its prefactor is large. Its rate adds the waiting time over any of them that lengthens the wait by a quarter or more in some method. An untested one may still be the slowest. A rate is along that one way, and counts no time in any minimum but the start. A hop's end may fall further. A single hop may be undone, so these aren't the activation energies of diffusion. Climbing-image nudged elastic bands (NEBs) ran towards the likeliest neighbouring minima. A saddle was sought at each hump, and any that converged was relaxed down both sides, until saddles, or NEBs with no hump, joined the two ends, or a few rounds had run. The lowest hops found are given, with each sort of end in turn. Rates are from harmonic transition-state theory with quantum modes and no thermal expansion, times Skodje and Truhlar's tunnelling factor for a parabolic barrier. A prefactor is one saddle's rate divided by exp(−barrier/kT), so it includes the zero-point energy, which the barrier leaves out. Every method's rate has r²SCAN's prefactor, in which any other mode within 15 cm⁻¹ of zero counts as 15. The modes are the whole cell's, at the lower cutoff. Structures and charges are r²SCAN's. A metal counts as bonded to O and to H within 2.65 and 2.45 Å for In and 2.15 and 1.95 Å for Si. A bond to O is broken or made if it passes that by 0.15 Å on both sides. Coordinates are in Å from the O, the vacant site, the H or the middle of two H.", "film's_making": "The film is modelled by 6 cubic and periodic cells of 152 atoms, with no surface and no hydrogen of their own. They're fully oxidised (In at +3, Si at +4), so no cation dopes them, and they have no carriers. A learned potential cooled each from a melt, at 30 K/ps from 1,900 to 700 K, at no pressure. Its cations began mixed at random, and cells so small can't show whether they would separate. 1 more of this film's cells was dropped for beginning to crystallise. r²SCAN relaxed the cells to zero pressure, though a cube keeps a shear stress, mostly of 1 to 2 GPa, and aged them: it put a vacancy (neutral, and +2) or a proton at each O, or a hydride beside each metal atom, relaxed, undid that and relaxed again, and kept forms that were over 0.04 eV lower with no O–O or metal–metal bond. A wider search can still find lower ones. A sputtered or ALD film isn't made so, and its structure may differ.", "known_errors": "A random sample of defects was repeated, across some tens of amorphous oxides of In or Sn with various other cations. At the same structures, 55 r²SCAN barriers differed in VASP by 0.04 eV (root mean square; 5% of their mean). Against the RPA at the same structures, 227 barriers differed by 14% of their mean in r²SCAN, 8% in HSE06, 7% in DD-PBE0 and 18% in HISS (root mean squares). On average r²SCAN's were 7% lower, and HISS's 7% higher. The following tests are of the same methods in amorphous In–Ga–Zn oxides, and not in this film. At 34 sites r²SCAN's search was repeated with twice the effort and another seed. Of their 50 lowest barriers, 37 stayed within 0.05 eV. The rest moved by a median of 24%, and three several-fold, mostly as the defect began in another form. At the full cutoff and with opposite finite differences, 12 hops' r²SCAN prefactors moved by 0.08 of a decade (root mean square; 20%), but the harmonic approximation itself wasn't tested. Converged again in cells eight times as large, in r²SCAN at the lower cutoff, 61 barriers moved by 0.10 eV (root mean square; 12% of their mean), and most where the defect rearranges the film widely. Nine more had saddles whose filled level lay over r²SCAN's conduction edge or within 0.3 eV of it, and at least four of those ionised. Even with their electrons kept at the defect, the nine fell by 25% on average (17% in HSE06 at those structures), and two by over 75%. ", "lab_check": "Nothing that this method gives for defects in this film has been checked against measurements. Against six measured amorphous oxides with Sn or Mg, HSE06's gaps were on average 31% too narrow, and HISS's and DD-PBE0's 12 and 15% off (root mean squares). What follows is of the same method in oxides of In, Ga and Zn alone. We found no measured barrier or rate that is known to be this defect's, so these values are unchecked. Models of films' anneals and transistors' drift that were built on like calculations have missed their tests against measurements.", "cell": {"atoms": "In56 Si4 O92", "side_Å": 12.56, "film's_density_g/cm³": 6.66}, "site": "cell 1, site 150 (In4), an O that was chosen at random, apart from its cell's others", "charges": [{"charge": "+2", "start": {"vacant_O_site_in_the_perfect_film,_which_isn't_the_chosen_one": {"its_metals_(and_how_many_O_each_has)": "In at 2.04 Å (5 O), In at 2.09 Å (5 O), In at 2.20 Å (5 O)", "Bader_charge_e": -1.26, "electron's_potential_energy_over_the_mean_at_O_eV": 0.23}}, "search": "19 relaxations at neighbouring places, 57 NEBs and 51 saddles", "hops": [{"hop": "the vacancy moves", "saddles_on_the_way": 1, "film's_change": {"furthest_move": "O by 1.87 Å", "move_over_0.5_Å": "3 O", "bonds_broken": "1 In–O", "bonds_made": "4 In–O"}, "saddle": {"its_unstable_mode_moves_most": "O", "moving_O's_metals": "In at 1.99 Å (5 O), In at 2.04 Å (6 O)", "atoms_within_3.5_Å_of_the_moving_O_xyz": "O 0.00 0.00 0.00; In -0.24 0.37 -1.94; In -0.54 -1.31 1.47; O 2.32 1.90 0.46; O 0.73 -0.39 2.93; O -1.78 -2.58 0.22; O -1.61 -1.55 -2.26; In 2.20 0.83 2.21; O 1.19 -2.68 1.44; O 2.82 -1.08 -1.38; O 0.22 2.50 -2.18; O -2.22 1.12 -2.23; In 2.04 -2.65 -0.43; Si -1.31 -2.88 -1.29", "imaginary_wavenumber_cm⁻¹": 82}, "end": {"metals_about_the_emptied_site": "In3"}, "end_over_the_start_eV": {"r²SCAN": 0.0, "HSE06": -0.06, "DD-PBE0": -0.06, "HISS": -0.15, "HSE06, relaxed": -0.04}, "barrier_eV": {"r²SCAN": 0.33, "HSE06": 0.26, "DD-PBE0": 0.26, "HISS": 0.15, "HSE06, relaxed": 0.27}, "barrier's_range_across_methods": {"eV": 0.18, "percent_of_their_mean": 69}, "zero-point_change_eV": 0.01, "rates": {"100 °C": {"prefactor_THz": 1.0, "log10_of_the_rate_per_second": {"r²SCAN": 7.6, "HSE06": 8.5, "DD-PBE0": 8.6, "HISS": 10.0, "HSE06, relaxed": 8.3}, "range_in_decades": 2.4}, "250 °C": {"prefactor_THz": 1.1, "log10_of_the_rate_per_second": {"r²SCAN": 8.9, "HSE06": 9.6, "DD-PBE0": 9.6, "HISS": 10.6, "HSE06, relaxed": 9.4}, "range_in_decades": 1.7}, "400 °C": {"prefactor_THz": 1.2, "log10_of_the_rate_per_second": {"r²SCAN": 9.6, "HSE06": 10.1, "DD-PBE0": 10.2, "HISS": 10.9, "HSE06, relaxed": 10.0}, "range_in_decades": 1.3}}}, {"hop": "the vacancy moves", "saddles_on_the_way": 1, "at_the_highest": "a rearrangement on the way", "film's_change": {"furthest_move": "O by 1.94 Å", "move_over_0.5_Å": "9 O and 1 In", "bonds_broken": "7 In–O", "bonds_made": "12 In–O"}, "saddle": {"its_unstable_mode_moves_most": "O", "moving_O's_metals": "In at 2.07 Å (6 O), In at 2.13 Å (7 O), In at 2.21 Å (6 O)", "atoms_within_3.5_Å_of_the_moving_O_xyz": "O 0.00 0.00 0.00; In -0.38 1.39 1.48; In 2.05 -0.44 0.35; In -1.82 -0.30 -1.21; O -2.40 1.11 0.30; In -0.94 -1.81 1.81; O 1.45 -2.22 -0.80; In 0.89 1.72 -1.99; O 1.69 0.98 2.05; O -1.81 -2.17 -0.23; O 2.28 0.06 -1.82; O 0.87 2.79 -0.03; O 1.19 -1.57 2.19; O -1.26 1.38 -2.29; O -1.33 0.02 2.98; In 1.09 -1.45 -2.81; O -1.09 -1.18 -3.03", "imaginary_wavenumber_cm⁻¹": 106}, "end": {"metals_about_the_emptied_site": "In4"}, "end_over_the_start_eV": {"r²SCAN": 0.65, "HSE06": 0.64, "DD-PBE0": 0.64, "HISS": 0.65, "HSE06, relaxed": 0.66}, "barrier_eV": {"r²SCAN": 0.96, "HSE06": 0.92, "DD-PBE0": 0.92, "HISS": 0.9, "HSE06, relaxed": 0.92}, "barrier's_range_across_methods": {"eV": 0.06, "percent_of_their_mean": 7}, "zero-point_change_eV": 0.03, "rates": {"100 °C": {"prefactor_THz": 0.62, "log10_of_the_rate_per_second": {"r²SCAN": -1.2, "HSE06": -0.6, "DD-PBE0": -0.6, "HISS": -0.3, "HSE06, relaxed": -0.6}, "range_in_decades": 0.8}, "250 °C": {"prefactor_THz": 0.75, "log10_of_the_rate_per_second": {"r²SCAN": 2.6, "HSE06": 3.0, "DD-PBE0": 3.0, "HISS": 3.2, "HSE06, relaxed": 3.0}, "range_in_decades": 0.6}, "400 °C": {"prefactor_THz": 0.81, "log10_of_the_rate_per_second": {"r²SCAN": 4.7, "HSE06": 5.0, "DD-PBE0": 5.0, "HISS": 5.2, "HSE06, relaxed": 5.0}, "range_in_decades": 0.5}}}, {"hop": "the vacancy moves", "saddles_on_the_way": 1, "film's_change": {"furthest_move": "O by 2.56 Å", "move_over_0.5_Å": "5 O", "bonds_broken": "5 In–O", "bonds_made": "5 In–O"}, "saddle": {"its_unstable_mode_moves_most": "O", "moving_O's_metals": "In at 2.03 Å (4 O), In at 2.10 Å (5 O), In at 2.65 Å (6 O)", "atoms_within_3.5_Å_of_the_moving_O_xyz": "O 0.00 0.00 0.00; In 0.67 -0.86 -1.71; In 1.19 0.80 1.54; In -2.62 0.38 0.00; O -2.05 -0.81 1.59; O -2.11 0.25 -2.03; O -0.36 1.93 2.41; In -0.90 -2.57 1.57; O 3.04 -0.09 1.18; O -2.25 2.48 -0.28; O 2.48 -1.86 -1.36; In -1.28 2.24 -2.22; O -0.47 -2.49 -2.29; O 2.16 2.59 0.92", "imaginary_wavenumber_cm⁻¹": 90}, "end": {"metals_about_the_emptied_site": "In3"}, "end_over_the_start_eV": {"r²SCAN": 0.47, "HSE06": 0.33, "DD-PBE0": 0.33, "HISS": 0.22, "HSE06, relaxed": 0.35}, "barrier_eV": {"r²SCAN": 1.03, "HSE06": 0.92, "DD-PBE0": 0.93, "HISS": 0.85, "HSE06, relaxed": 0.94}, "barrier's_range_across_methods": {"eV": 0.18, "percent_of_their_mean": 19}, "zero-point_change_eV": 0.04, "rates": {"100 °C": {"prefactor_THz": 0.55, "log10_of_the_rate_per_second": {"r²SCAN": -2.1, "HSE06": -0.7, "DD-PBE0": -0.8, "HISS": 0.3, "HSE06, relaxed": -0.9}, "range_in_decades": 2.4}, "250 °C": {"prefactor_THz": 0.68, "log10_of_the_rate_per_second": {"r²SCAN": 1.9, "HSE06": 2.9, "DD-PBE0": 2.9, "HISS": 3.7, "HSE06, relaxed": 2.8}, "range_in_decades": 1.7}, "400 °C": {"prefactor_THz": 0.74, "log10_of_the_rate_per_second": {"r²SCAN": 4.2, "HSE06": 5.0, "DD-PBE0": 4.9, "HISS": 5.5, "HSE06, relaxed": 4.8}, "range_in_decades": 1.3}}}]}, {"charge": "0", "start": {"vacant_O_site_in_the_perfect_film": {"its_metals_(and_how_many_O_each_has)": "In at 2.06 Å (5 O), In at 2.20 Å (5 O), In at 2.21 Å (6 O), In at 2.54 Å (6 O)", "Bader_charge_e": -1.27, "electron's_potential_energy_over_the_mean_at_O_eV": 0.2}, "trapped_electrons": {"of_the_highest_filled_level": "In with 4 O has 17% (and gains 0.50 e), In with 4 O has 4% (and gains 0.13 e)", "closest_of_those_metals": "In–In at 3.82 Å, against 3.79 in the perfect film"}}, "search": "12 relaxations at neighbouring places, 16 NEBs and 18 saddles", "ionising": "It can give electrons to the conduction band. In r²SCAN the lowest such way found has its top 0.02 eV over the start. That is only an upper bound, and has no rate, since the band lies well over its true edge at this k-point.", "hops": "None with a converged saddle and its electrons trapped all the way was found within about 3.5 eV, which doesn't show that there is none.", "notes": ["The search went on past any minimum in which its electrons stayed on the same two metals, or in the same lone pair of a Sn, Sb or Ge, and counted that as its own site."]}], "note_on_the_runs": "A run of rough relaxations has up to four, with the time of all and the steps of the longest.", "run_times": ["rough r²SCAN relaxations of a search, in our DFT code, 9 runs (151 atoms): 408 to 1,804 s each on 4 vCPUs (AMD EPYC, Intel Xeon).", "rough r²SCAN bands, with their saddles and descents, in our DFT code, 73 runs (151 atoms): 171 to 2,988 s each on 4 vCPUs (AMD EPYC, AMD EPYC 9755, Intel Xeon).", "r²SCAN saddle search and single point, in our DFT code, 5 runs (151 atoms): 194 to 740 s each on 8 vCPUs (AMD EPYC, AMD EPYC 9755, Intel Xeon).", "single points in HSE06, DD-PBE0, HISS, with the search for lower states, in our DFT code, 4 runs (151 atoms): 41 to 50 s each on one H100.", "HSE06 saddle search and single point, in our DFT code, 2 runs (151 atoms): 25 to 34 s each on one H100.", "r²SCAN relaxation and single point, in our DFT code, 3 runs (151 atoms): 151 to 518 s each on 8 vCPUs (AMD EPYC, AMD EPYC 9755, Intel Xeon).", "HSE06 relaxation and single point, in our DFT code, 2 runs (151 atoms): 22 to 23 s each on one H100.", "the whole cell's rough r²SCAN force constants, by finite differences, in our DFT code, 4 runs (151 atoms): 126 to 169 s each on one H100.", "single points in HSE06, DD-PBE0, HISS, with the search for lower states, in our DFT code, 2 runs (151 atoms): 642 to 986 s each on 16 vCPUs (AMD EPYC, AMD EPYC 9755).", "HSE06 saddle search and single point, in our DFT code (151 atoms): 1,951 s on 16 vCPUs (Intel Xeon Platinum 8259CL).", "HSE06 relaxation and single point, in our DFT code (151 atoms): 494 s on 16 vCPUs (AMD EPYC)."]}